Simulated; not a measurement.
{"series": "Adsorption of the monoaminosilanes on bare anatase TiO₂(101)", "what_changes": "the amino group", "about": "These values are gathered from the members' own records, and the series may have further members that aren't given here. A pair of members is compared in the methods that have both. The methods disagree on it if two put it in opposite orders, each by more than any stated margin, and it's otherwise too close to tell if one is within that margin. Signs are counted likewise. A percentage is null where the mean size is within the margin. Agreement between methods doesn't show that they're right.", "quantities": [{"quantity": "adsorption energy, in eV", "methods_and_checks": ["Plane-wave PAW DFT, with one adsorbate in a periodic slab's cell. A learned potential proposed the poses, r²SCAN+rVV10 relaxed the best, and the other functionals took its lowest structure, which they relaxed again on metals and left as it was elsewhere, so another form may be lower in them. Each value is for the lowest structure found in which the adsorbate stays whole, counted from the clean slab and the free adsorbate, and is negative for binding. A member that reacted in every start, or in effect in its lowest structure, is missing. Reactions weren't searched for and no barrier was calculated, so a member with no remark on a lower product may be only metastable too. Members can also differ in their cell, as each one's coverage shows, and unlike surfaces in their slab's thickness and in how fully they're ended."], "members": [{"member": "SiH3(NMe2)", "note": "0.9 per nm²; N bonded to the surface's Ti at 2.36 Å; its class is unchecked against measurements", "r²SCAN+rVV10": -1.17, "rev-vdW-DF2": -1.0, "RPBE-D3": -1.06, "HSE06-D3": -1.26, "ωB97M-V": -1.23}, {"member": "SiH3(NEt2)", "note": "0.9 per nm²; N bonded to the surface's Ti at 2.43 Å; its class is unchecked against measurements", "r²SCAN+rVV10": -1.03, "rev-vdW-DF2": -0.84, "RPBE-D3": -0.97, "HSE06-D3": -1.16, "ωB97M-V": -1.11}, {"member": "SiH3(NiPr2)", "note": "0.9 per nm²; H bonded to the surface's Ti at 2.12 Å; its class is unchecked against measurements", "r²SCAN+rVV10": -0.89, "rev-vdW-DF2": -0.75, "RPBE-D3": -0.88, "HSE06-D3": -1.06, "ωB97M-V": -0.91}, {"member": "SiH3(NSi2H6)", "note": "0.9 per nm²; H bonded to the surface's Ti at 2.20 Å; the search also met a lower product of a reaction, at -1.42 eV in r²SCAN+rVV10; that product may have a partly filled band, so its energy may depend more than usual on the coverage; its class is unchecked against measurements; its own record has a doubt", "r²SCAN+rVV10": -0.92, "rev-vdW-DF2": -0.75, "RPBE-D3": -0.88, "HSE06-D3": -1.17, "ωB97M-V": -0.98}], "agreement": {"margin": 0.05, "all methods": {"on_each_member's_sign": {"agree": 4, "disagree": 0}, "on_each_pair's_order": {"agree": 4, "disagree": 0, "too_close_to_tell": 2}}, "rev-vdW-DF2 against r²SCAN+rVV10": {"on_each_member's_sign": {"agree": 4, "disagree": 0}, "on_each_pair's_order": {"agree": 5, "disagree": 0, "too_close_to_tell": 1}, "mean_difference": 0.168, "mean_absolute_difference_as_percent_of_the_mean_size": 16.7, "mean_absolute_difference_in_changes_between_members_as_percent_of_their_mean_size": 15.8}, "RPBE-D3 against r²SCAN+rVV10": {"on_each_member's_sign": {"agree": 4, "disagree": 0}, "on_each_pair's_order": {"agree": 5, "disagree": 0, "too_close_to_tell": 1}, "mean_difference": 0.055, "mean_absolute_difference_as_percent_of_the_mean_size": 5.5, "mean_absolute_difference_in_changes_between_members_as_percent_of_their_mean_size": 33.7}, "HSE06-D3 against r²SCAN+rVV10": {"on_each_member's_sign": {"agree": 4, "disagree": 0}, "on_each_pair's_order": {"agree": 4, "disagree": 0, "too_close_to_tell": 2}, "mean_difference": -0.16, "mean_absolute_difference_as_percent_of_the_mean_size": 16.0, "mean_absolute_difference_in_changes_between_members_as_percent_of_their_mean_size": 54.7}, "ωB97M-V against r²SCAN+rVV10": {"on_each_member's_sign": {"agree": 4, "disagree": 0}, "on_each_pair's_order": {"agree": 5, "disagree": 0, "too_close_to_tell": 1}, "mean_difference": -0.055, "mean_absolute_difference_as_percent_of_the_mean_size": 5.5, "mean_absolute_difference_in_changes_between_members_as_percent_of_their_mean_size": 18.9}}}]}